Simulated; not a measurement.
{"reaction": "RhHCl2 + AlH3 → RhH2Cl + AlH2Cl", "what": "Exchange of ligands in the gas: Cl on Rh changes places with H on the Al of AlH3.", "about": "One reaction of two uncharged molecules in the gas. The first is a precursor for atomic layer or chemical vapour deposition, a fragment of one or the product of its earlier exchanges, and the other a co-reactant, etchant, by-product or radical that it may meet. Such reactions run where doses overlap, and are only analogues of those on a surface. The reaction was listed by rule, so the same pair may react faster in another way, and its molecules may never have been made. Each is taken as a monomer, though some, such as BH3 and many of Al's, dimerise. Formulas show which atoms are joined, and no multiple bonds.", "method": {"program": "PySCF 2.15.1, in Gaussian basis sets with density fitting. Elements beyond Kr have scalar-relativistic core potentials, and lighter ones no relativity.", "search": "The learned potential OrbMol-v2 searched each molecule's shapes, conformers and spins. It sought the path from random guesses with the bonds half made, and by drawing the free molecules together, and followed each saddle down on both sides. Isomers of one complex are taken to interconvert freely.", "structures": "The lowest few forms of each molecule and the lowest path's saddles were relaxed in ωB97X-D3(BJ), in def2-TZVP with def2-SVP on C and H. So were that path's intermediates, and the reactants' complex and the deepest one where the potential binds them by over 34 kJ/mol, in one whole spin. That functional also gave the harmonic vibrations (by finite differences), the dipoles, the Mayer bond orders and the Hirshfeld charges, whose free atoms are spherical, spin-restricted Hartree–Fock ones.", "energies": "Single points on those structures in def2-TZVPD, with no counterpoise correction. ωB97M-V is the main method, and each molecule has the spin that is lowest in it. Open shells are unrestricted, and so is a singlet saddle, pair's complex or molecule with a partly filled d shell, where ωB97X-D3(BJ) finds that lower. Those states were tested for stability only in that functional, from which the others start. The d⁰ molecules of Cr, Ru and Os were tested too, unless a doubt says otherwise, but are taken as open shells only where all four functionals prefer that by 8 kJ/mol or more, since exact exchange favours it. Other singlet molecules are restricted and untested. r²SCAN has no exact exchange, and usually puts barriers too low. Spin–orbit coupling is left out, but for the levels of free O, OH and halogen atoms, which are from separate first-order PBE0 runs in our DFT code.", "CCSD(T)": "On restricted Hartree–Fock orbitals with a frozen core, in def2-TZVPP, plus MP2's change on going to def2-QZVPP. It isn't extrapolated to a complete basis. Transition metals' outer s and p shells, and the d shells of Ga to Br and In to I, are correlated in these valence bases with no counterpoise correction, which overbinds their saddles and complexes (by up to 26 kJ/mol, or 39%, in a few tests in MP2).", "thermal_terms": "Ideal gases at 1 bar, of rigid rotors with unscaled harmonic vibrations, each in one conformer. The entropy of modes under about 100 cm⁻¹ is damped by Grimme's formula. All the methods share these terms.", "rates": "Transition-state theory from the free reactants over each saddle, with Eckart's tunnelling. That is in series with their meeting, as hard spheres 5 Å across, and with the products' parting, by detailed balance with such a meeting (or for a single product, with its falling apart at kT/h). They're forward rates, in the limit of high pressure, with any complex in a steady state. An error of 10 kJ/mol changes one eightfold at 300 °C. The shared entropies' error can be tenfold too, and isn't in the spread."}, "known_errors": ["Against measurements on small molecules, ωB97M-V missed three of our five marks. Its reaction enthalpies are off by 7 kJ/mol on average (8%) in 27 cases with no transition metal, which passed, and by 20 (24%) in 14 with one, which missed. Its 16 rates of abstraction are off threefold on average, which passed. Its 12 other rates are off twentyfold, and their changes between like cases by 106%, which missed. The worst are its only two of transition metals: Ti(NMe2)4 with NH3 is ten million times too slow, for no known reason, and Fe(CO)4 with H2, which changes spin, 20,000 times too fast. Its 20 activation energies are off by 7 kJ/mol (42%), which missed. In that order CCSD(T), which lacks that Ti case, is off by 6%, 16%, elevenfold, eightfold and 21%. Four more cases have no calculated rate. Nearly all the rates are of silanes and germanes, and none is of Mo, W, Ru, Rh or Ir, nor of an exchange between centres, a silylation, an addition to an oxo or a transfer of O.", "In 47 random cases with a rate, most of them small, a separate search from other random starts gave one over ten times higher in 1 (2%), by 300,000 times, and over ten times lower in 2.", "DFT refines only the potential's lowest saddle for a stage, unless that fails. "], "molecules": {"RhHCl2": {"spin": "triplet", "other_spins_over_it_kJ_mol": {"singlet": {"ωB97M-V": 7.8, "PW6B95-D3(BJ)": 12.0, "PBE0-D3(BJ)": 18.5, "r²SCAN-D4": 26.8}}, "reacting_bonds": ["Rh–Cl 2.19 Å, order 1.07"], "charges_e": ["Rh +0.44"], "dipole_D": 0.22, "symmetry_number": 1}, "AlH3": {"spin": "singlet", "reacting_bonds": ["Al–H 1.59 Å, order 0.95"], "charges_e": ["Al +0.49"], "dipole_D": 0.0, "symmetry_number": 6}, "RhH2Cl": {"spin": "singlet", "reacting_bonds": ["Rh–H 1.50 Å, order 0.96"], "charges_e": ["Rh +0.34"], "dipole_D": 3.88, "symmetry_number": 1}, "AlH2Cl": {"spin": "singlet", "reacting_bonds": ["Al–Cl 2.10 Å, order 1.18"], "charges_e": ["Al +0.52"], "dipole_D": 1.3, "symmetry_number": 2}}, "reaction_enthalpy_at_298_K_kJ_mol": {"ωB97M-V": -140.6, "PW6B95-D3(BJ)": -130.4, "PBE0-D3(BJ)": -126.8, "r²SCAN-D4": -115.6, "CCSD(T)": -142.7, "range": "27.1 kJ/mol, 21% of their mean size", "signs": "agree"}, "of_which_zero_point_kJ_mol": 8.2, "reaction_entropy_at_298_K_J_mol_K": -0.5, "ωB97M-V_reaction_free_energy_at_1_bar_kJ_mol": {"100 °C": -140.8, "200 °C": -141.3, "300 °C": -141.8, "400 °C": -142.3}, "paths": [{"whole_spin": "singlet", "tries": 64, "path": "The lowest found. A lower one may exist.", "stages": [{"no_barrier": "On the potential the free reactants can fall together into the products' complex with no barrier. ωB97X-D3(BJ) single points at 19 places on that approach, from +12 to -365 kJ/mol over those molecules in their lowest spins, show none over 4 kJ/mol, though one between two of them wouldn't show, and that functional and basis tend to bind more than ωB97M-V does."}]}, {"whole_spin": "triplet", "tries": 64, "path": "The lowest found. A lower one may exist.", "stages": [{"no_barrier": "On the potential the free reactants can fall together into the products' complex with no barrier. ωB97X-D3(BJ) single points at 25 places on that approach, from +4 to -241 kJ/mol over those molecules in their lowest spins, show none over 4 kJ/mol, though one between two of them wouldn't show, and that functional and basis tend to bind more than ωB97M-V does."}], "lowest_complexes_found": [{"what": "the products' complex", "enthalpy_over_the_free_reactants_at_298_K_kJ_mol": {"ωB97M-V": -220.4, "PW6B95-D3(BJ)": -215.8, "PBE0-D3(BJ)": -226.3, "r²SCAN-D4": -223.1, "range": "10.5 kJ/mol, 5% of their mean size", "signs": "agree"}, "entropy_at_298_K_J_mol_K": -132.5, "parting": ["Rh–Cl 3.66 Å, order 0.03", "Al–H 1.88 Å, order 0.28"], "forming": ["Rh–H 1.65 Å, order 0.55", "Al–Cl 2.10 Å, order 1.18"], "other_bonds_between_the_two": ["Rh–Al 2.52 Å, order 0.52", "Rh–H 1.77 Å, order 0.46", "H–H 1.49 Å, order 0.15"], "charge_on_the_first_reactants_atoms_e": -0.12, "spin_on_them": 1.84}, {"what": "the reactants' complex", "enthalpy_over_the_free_reactants_at_298_K_kJ_mol": {"ωB97M-V": -90.7, "PW6B95-D3(BJ)": -97.9, "PBE0-D3(BJ)": -105.4, "r²SCAN-D4": -115.1, "range": "24.4 kJ/mol, 24% of their mean size", "signs": "agree"}, "entropy_at_298_K_J_mol_K": -144.9, "parting": ["Rh–Cl 2.22 Å, order 1.06", "Al–H 1.74 Å, order 0.50"], "forming": ["Rh–H 1.81 Å, order 0.46", "Al–Cl 3.63 Å, order 0.00"], "other_bonds_between_the_two": ["Rh–Al 2.51 Å, order 0.57", "H–Al 2.09 Å, order 0.15"], "charge_on_the_first_reactants_atoms_e": -0.02, "spin_on_them": 1.76}]}], "rates": {"whole_spin": "singlet", "no_saddle": "The methods enter only by the reaction's free energy, so their agreement says nothing of the rate's error.", "°C": [100, 200, 300, 400], "log10_rate_constant_cm3_per_molecule_and_s": {"hard spheres": [-9.4, -9.3, -9.3, -9.2]}, "ωB97M-V_log10_chance_per_collision": [0.0, 0.0, 0.0, 0.0], "ωB97M-V_limited_at_300_°C_by": "the reactants' meeting, so this is only a ceiling, and the need to line up can make the real rate far lower"}, "doubts": ["Some of these results are doubtful; see the notes after them."], "notes_on_the_results": {"doubts": ["CCSD(T) is unsure for RhHCl2, whose T1 diagnostic is 0.063.", "The rate is the singlet path's, which the reactants in their lowest spins can reach only by a change of spin. That crossing wasn't calculated, and can make it far slower."]}, "run_times": ["search over shapes, conformers and spins, with the learned potential OrbMol-v2, 4 runs (4 atoms): 13 to 24 s each on 4 vCPUs (AMD EPYC, Intel Xeon).", "ωB97X-D3(BJ) relaxations and vibrations, and single points in four functionals, in PySCF, 2 runs (4 atoms): 436 to 741 s each on 16 vCPUs (AMD EPYC, Intel Xeon).", "ωB97X-D3(BJ) relaxations and vibrations, and single points in four functionals, in PySCF, 2 runs (4 atoms): 15 to 25 s each on 4 vCPUs (AMD EPYC).", "search for a reaction's path, with the learned potential OrbMol-v2, 2 runs (8 atoms): 103 to 126 s each on 16 vCPUs (AMD EPYC).", "ωB97X-D3(BJ) single points along a path, in PySCF, 2 runs (8 atoms): 392 to 1,136 s each on 8 vCPUs (AMD EPYC, Intel Xeon).", "ωB97X-D3(BJ) relaxation of a complex, its vibrations, and single points in four functionals, in PySCF, 2 runs (8 atoms): 476 to 794 s each on 8 vCPUs (AMD EPYC).", "CCSD(T) in a triple-zeta basis, and MP2 in that and a quadruple-zeta one, in PySCF (4 atoms): 468 s on 8 vCPUs (AMD EPYC).", "CCSD(T) in a triple-zeta basis, and MP2 in that and a quadruple-zeta one, in PySCF, 3 runs (4 atoms): 7 to 71 s each on 4 vCPUs (AMD EPYC)."]}